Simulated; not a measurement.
{"formula": "Cs2Pb2Ti2O7", "space_group": "P-3m1", "property": "band gap", "method": {"name": "HSE06, without phonons or spin–orbit coupling, but for the values that name the coupling", "program": "dft"}, "notes": ["The change that spin–orbit coupling makes to the gap is from HSE06 made self-consistent with it."], "values": {"band_gap_eV": 4.42, "gap_type": "indirect", "valence_top_at": "Γ", "conduction_bottom_at": "K", "least_direct_gap_eV": 4.7, "least_direct_gap_at": "Γ", "band_gap_with_spin_orbit_eV": 4.32, "least_direct_gap_with_spin_orbit_eV": 4.35}, "structure": {"cell": {"a": 6.086, "c": 8.642}, "sites": [["Cs", "2d", "1/3", "2/3", 0.4082], ["Pb", "2d", "1/3", "2/3", 0.8685], ["Ti", "2c", 0, 0, 0.2132], ["O", "1a", 0, 0, 0], ["O", "6i", 0.163, 0.837, 0.7208]], "relaxed_in": "r²SCAN", "starting_structure": "a guess, made by putting other elements into another crystal's structure, and relaxing or resizing it with learned potentials"}, "ground_state": {"method": "r²SCAN", "program": "dft", "energy_above_hull_meV_per_atom": 0, "band_gap_eV": 3.85, "band_gap_with_spin_orbit_eV": 3.66, "magnetic_order": "none"}, "notes_on_the_results": {"on_the_method": {"known_error": "In our tests on 35 oxides of early transition metals to which it gave over 4 eV, HSE06's gap was always wider than the measured one, mostly an edge of absorption, by 1.0 eV on average."}}, "run_times": {"this_property": ["HSE06 single point with band energies (13 atoms, 18 k-points, bands at 3 k-points): 14 s on 16 vCPUs (AMD EPYC).", "HSE06 single point (13 atoms, 18 k-points): 10 s on 16 vCPUs (AMD EPYC).", "HSE06+SOC single point (13 atoms, 18 k-points): 40 s on 16 vCPUs (AMD EPYC).", "Together these used 17 vCPU-minutes."]}}